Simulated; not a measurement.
{"formula": "Ra2Cd2P3", "space_group": "C2/m", "property": "Bader charges", "method": {"name": "r²SCAN+rVV10, with Bader's analysis of the density", "program": "our DFT code", "known_error": "In our tests on over 100 crystals, our DFT code's and VASP's mean charges of an element differed by 0.01 e in the median, and by about 0.3 e at most, in perchlorates, where our DFT code's match a calculation with all the electrons."}, "notes": ["Sites are numbered by element in the order of the structure's list, and are given only where an element's atoms differ by 0.05 e or more.", "A Bader charge is not an oxidation state: in a salt it's usually smaller, and in an alloy it also counts how the atoms share the space.", "Our own script averages the atoms' charges, and gives any maximum of the density on a bond between two like atoms of a non-metal or metalloid to those atoms.", "The values leave out spin–orbit coupling.", "The remaining notes are on the crystal's structure and ground state.", "Nearly all the compounds of Ra from which the hull is built are copies of like elements' compounds, so a missing competing phase is likelier than usual."], "caution": "The crystal's structure or ground state is in some doubt; see the notes after the results.", "values": {"mean_charges_e": {"Ra": 1.37, "Cd": 0.48, "P": -1.24}, "charges_of_unlike_sites_e": {"Cd1": 0.52, "Cd2": 0.45, "P1": -1.23, "P2": -1.31, "P3": -1.16}, "mean_basin_volumes_Å3": {"Ra": 30.8, "Cd": 21.6, "P": 30.9}}, "structure": {"cell": {"a": 17.337, "b": 4.493, "c": 12.662, "beta": 126.8}, "sites": [["Ra", "4i", 0.1115, 0, 0.4555], ["Ra", "4i", 0.2276, 0, 0.8292], ["Cd", "4i", 0.0892, 0, 0.1475], ["Cd", "4i", 0.4607, 0, 0.1821], ["P", "4i", 0.1102, 0, 0.9566], ["P", "4i", 0.3539, 0, 0.7114], ["P", "4i", 0.4372, 0, 0.3911]], "relaxed_in": "r²SCAN+rVV10", "starting_structure": "a guess, made by putting other elements into another crystal's structure, with its cell estimated from like compounds, by learned potentials and a fit to DFT's volumes"}, "ground_state": {"method": "r²SCAN+rVV10", "program": "our DFT code", "energy_above_hull_meV_per_atom": 3, "magnetic_order": "none"}, "notes_on_the_results": {"notes": ["The remaining notes are on the crystal's structure and ground state.", "In r²SCAN+rVV10, a gap as narrow as this crystal's is often half the real one, or less."]}, "run_times": {"this_property": ["Our DFT code, r²SCAN+rVV10 single point with Bader charges (14 atoms, 108 k-points): 33 s on 16 vCPUs (Intel Xeon)."]}}